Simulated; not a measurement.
{"material": "P-3m1 Rb₂PtC₂(10-10) on I-42d CdGeAs₂(100)", "family": "junctions of semiconductors and insulators", "design": {"substrate": "CdGeAs2", "film": "Rb2PtC2", "fit": 1}, "method": "One abrupt interface between two stoichiometric slabs in vacuum, at 0 K, with the film strained to the substrate. Indices are on the axes of each space group's standard setting. Each crystal was relaxed beforehand in r²SCAN+rVV10 in VASP. The learned potential PET-MAD ranked its faces and endings, and with D3 chose the arrangement, and but for magnetic metals and some other magnets set the film's thinning and inner displacements and each slab's far face, which DFT holds as they are. r²SCAN+rVV10 in our DFT code (PAW, 480 eV, dipole correction) relaxed up to 6 Å on each side of the interface, and the same atoms of each slab alone, for up to three pairs of endings. The values are those of the pair with the highest work of separation less the cost of its two cuts, which is the potential's less what the bare slabs gain in DFT. Band edges are those of the unstrained bulk crystals in HSE06, plus any spin–orbit shift from r²SCAN in VASP, lined up by the atoms' potentials in each slab's middle, and followed to the interface along any field there.", "check_against_measurements": {"summary": "The valence offsets were compared with published measurements on 103 pairs, whatever face was measured, and the conduction offsets on 40, many of them derived from measured gaps. They were 0.91 and 0.93 eV off (root mean square). Half of the valence offsets were within 0.38 eV, but 19 missed by over 1 eV, and the worst by 3.9 eV. Sorted afterwards, those with a face that is said to be made neutral by a partly filled plane, or with a warning of a field, did no better than predicting no change, and those with a gap of over 6 eV were about 1.2 eV off. The work and the dipole are unchecked. About a fifth of the library was added after this comparison: most of its magnets, ordered alloys and semimetals, every crystal of over 24 atoms, and those with Pr, Nd or a noble gas.", "properties": {"valence offset": {"bar": "missed, with a mean error in a change of 0.92 eV, against a bar of 0.35 and 1.76 for predicting no change", "least_change_taken_as_resolved": "0.95 eV"}, "conduction offset": {"bar": "missed, with a mean error in a change of 0.70 eV, against a bar of 0.35 and 1.42 for predicting no change", "least_change_taken_as_resolved": "0.95 eV"}}}, "warnings": ["Nothing tests how far the two crystals would react in time, or whether this interface could be grown. Other faces, endings or oxygen contents can give very different values."], "caution": "Some of these results are doubtful; see the notes after them.", "substrate": {"formula": "CdGeAs2", "space_group": "I-42d", "lattice_lengths_A": [5.96, 5.96, 11.266], "face": "(100)", "cells_in_the_ending": 1, "outer_planes_before_relaxing": "CdGe, As₃ at 1.4 Å, As at 1.7 Å, Cd₂Ge₂ at 3.0 Å (the cut goes through a plane of Cd₂Ge₂, and leaves it partly filled, with CdGe)", "on_the_relaxed_bare_face": "each element's outermost atom lies at a depth of 0.0 Å for Ge, 1.2 Å for Cd and 1.2 Å for As", "hse06_gap_eV": 0.45, "r2scan_rvv10_gap_without_spin_orbit_coupling_eV": 0.15, "spin_orbit_coupling_included": true, "bare_ionisation_energy_eV": 4.67, "bare_electron_affinity_eV": 4.22}, "film": {"formula": "Rb2PtC2", "space_group": "P-3m1", "lattice_lengths_A": [5.352, 5.352, 5.191], "face": "(10-10)", "cells_in_the_ending": 1, "outer_planes_before_relaxing": "Rb, PtC₂ at 1.5 Å", "on_the_relaxed_bare_face": "each element's outermost atom lies at a depth of 0.0 Å for Rb, 1.4 Å for C and 1.4 Å for Pt", "note": "The lattice lengths are the unstrained crystal's, and the bare levels the strained film's.", "hse06_gap_eV": 1.49, "r2scan_rvv10_gap_without_spin_orbit_coupling_eV": 1.19, "spin_orbit_coupling_included": true, "bare_ionisation_energy_eV": 1.82, "bare_electron_affinity_eV": 0.33}, "fit": "5 cells of Rb₂PtC₂(10-10) on 2 of CdGeAs₂(100), with [1-21-6] along [001], in 134.3 Å² and 253 atoms; the film is strained by +0.6% and −3.9% in the plane and +1.8% along its normal", "values": {"valence_offset_eV": -0.04, "conduction_offset_eV": 0.99, "work_of_separation_J_per_m2": 0.5, "shortest_distance_across_A": 2.64, "interface_dipole_eV": -2.89, "alignment": "between types I and II, as the two valence edges are nearly level"}, "standard_errors": {}, "definitions": {"valence_offset_eV": "The film's valence edge less the substrate's.", "conduction_offset_eV": "The film's conduction edge less the substrate's.", "work_of_separation_J_per_m2": "The energy to part the interface into two relaxed slabs, with the film still strained.", "shortest_distance_across_A": "The shortest distance between an atom of the substrate and one of the film.", "interface_dipole_eV": "How far joining raises the film's levels against the substrate's, from where a common vacuum level puts them."}, "search": ["the learned potential PET-MAD, with D3's dispersion, relaxed 64 placings of 2 pairs of endings, and has a work of separation of 0.61 J/m² for this one", "CdGeAs₂ ends, before relaxing and in one cell of its face, in CdGe, As₃ at 1.4 Å, As at 1.7 Å, Cd₂Ge₂ at 3.0 Å (the cut goes through a plane of Cd₂Ge₂, and leaves it partly filled, with CdGe)", "Rb₂PtC₂ ends, before relaxing and in one cell of its face, in Rb, PtC₂ at 1.5 Å"], "other_endings": ["in the same DFT with CdGeAs₂ ending in As₂, Cd₂Ge₂ at 1.5 Å, As₃ at 2.9 Å (the cut goes through a plane of As₄, and leaves it partly filled, with As₂), which ranks 0.10 J/m² behind: valence offset +0.03 eV, conduction offset +1.06 eV, dipole −3.12 eV and work of separation 0.36 J/m², with a bare ionisation energy of 4.97 eV for CdGeAs₂ and Rb–As nearest across (its joined cell's furthest atom, of Cd, moved 1.87 Å; less sure, for a field in a slab and a rearranged joined cell)"], "bonding": "shortest distance across 2.64 Å (C–Cd, the film's atom first); contacts within 1.17 times their covalent radii and 0.7 Å of both atoms' shortest: Pt–Cd 1.5 per nm² at 2.77–2.80 Å, Rb–As 10.4 per nm² at 3.13–3.96 Å, Rb–Ge 3.0 per nm² at 3.37–3.75 Å", "structure": {"cell_A": [[0.0, 11.266, 0.0], [-11.92, 0.0, 0.0], [0.0, 0.0, 60.48]], "symbols": "Cd Ge As As As As Cd Cd Ge Ge As As As As Cd Cd Ge Ge As As As As Cd Cd Ge Ge As As As As Cd Cd Ge Ge As As As As Cd Cd Ge Ge As As As As Cd Cd Ge Ge As As As As Cd Cd Ge Ge As As As As Cd Ge Cd Ge As As As As Cd Cd Ge Ge As As As As Cd Cd Ge Ge As As As As Cd Cd Ge Ge As As As As Cd Cd Ge Ge As As As As Cd Cd Ge Ge As As As As Cd Cd Ge Ge As As As As Cd Cd Ge Ge As As As As Cd Ge Rb Pt C C Rb Rb Pt C C Rb Rb Pt C C Rb Rb Pt C C Rb Rb Pt C C Rb Rb Pt C C Rb Rb Pt C C Rb Rb Pt C C Rb Rb Pt C C Rb Rb Pt C C Rb Rb Pt C C Rb Rb Pt C C Rb Rb Pt C C Rb Rb Pt C C Rb Rb Pt C C Rb Rb Pt C C Rb Rb Pt C C Rb Rb Pt C C Rb Rb Pt C C Rb Rb Pt C C Rb Rb Pt C C Rb Rb Pt C C Rb Rb Pt C C Rb Rb Pt C C Rb Rb Pt C C Rb", "substrate_atoms": 128, "positions_from_the_learned_potential_A": [[-2.93, 8.52, 8.02], [-3.58, 1.93, 6.67], [-3.74, 3.55, 8.4], [-2.01, 1.73, 8.56], [-1.0, 6.93, 8.24], [-4.76, 10.2, 8.56], [-11.82, 2.87, 9.9], [-2.79, 5.8, 9.86], [-0.07, 8.48, 9.88], [-3.06, 0.02, 10.01], [-1.52, 9.88, 11.28], [-4.64, 7.05, 11.36], [-4.35, 1.42, 11.5], [-1.48, 4.24, 11.56], [-2.98, 8.45, 12.91], [-0.0, 11.27, 12.91], [-2.98, 2.82, 12.91], [-0.0, 5.63, 12.91], [-4.47, 4.22, 14.22], [-1.66, 1.41, 14.4], [-1.32, 7.04, 14.4], [-4.47, 9.86, 14.57], [-0.0, 2.82, 15.89], [-2.98, 5.63, 15.89], [-0.0, 8.45, 15.89], [-2.98, 11.27, 15.89], [-1.49, 9.86, 17.2], [-4.64, 7.04, 17.38], [-4.3, 1.41, 17.38], [-1.49, 4.22, 17.55], [-2.98, 8.45, 18.87], [-0.0, 11.27, 18.87], [-2.98, 2.82, 18.87], [-0.0, 5.63, 18.87], [-4.47, 4.22, 20.18], [-1.66, 1.41, 20.36], [-1.32, 7.04, 20.36], [-4.47, 9.86, 20.53], [-0.0, 2.82, 21.85], [-2.98, 5.63, 21.85], [-0.0, 8.45, 21.85], [-2.98, 11.27, 21.85], [-1.49, 9.86, 23.17], [-4.64, 7.04, 23.34], [-4.3, 1.41, 23.34], [-1.49, 4.22, 23.51], [-2.98, 8.45, 24.83], [-0.0, 11.27, 24.83], [-2.98, 2.82, 24.83], [-0.0, 5.63, 24.83], [-4.54, 4.17, 26.17], [-1.68, 1.38, 26.28], [-1.18, 7.08, 26.45], [-4.49, 9.84, 26.38], [-0.02, 2.74, 27.8], [-3.3, 5.77, 27.79], [-11.75, 8.77, 27.8], [-3.03, 11.21, 27.74], [-1.61, 9.79, 29.11], [-4.64, 7.46, 29.37], [-4.05, 1.31, 29.38], [-1.77, 4.16, 29.42], [-5.63, 10.78, 30.43], [-5.33, 5.2, 29.92], [-8.89, 8.52, 8.02], [-9.54, 1.93, 6.67], [-9.7, 3.55, 8.4], [-7.97, 1.73, 8.56], [-6.96, 6.93, 8.24], [-10.72, 10.2, 8.56], [-5.86, 2.87, 9.9], [-8.75, 5.8, 9.86], [-6.03, 8.48, 9.88], [-9.02, 0.02, 10.01], [-7.48, 9.88, 11.28], [-10.6, 7.05, 11.36], [-10.31, 1.42, 11.5], [-7.44, 4.24, 11.56], [-8.94, 8.45, 12.91], [-5.96, 11.27, 12.91], [-8.94, 2.82, 12.91], [-5.96, 5.63, 12.91], [-10.43, 4.22, 14.22], [-7.62, 1.41, 14.4], [-7.28, 7.04, 14.4], [-10.43, 9.86, 14.57], [-5.96, 2.82, 15.89], [-8.94, 5.63, 15.89], [-5.96, 8.45, 15.89], [-8.94, 11.27, 15.89], [-7.45, 9.86, 17.2], [-10.6, 7.04, 17.38], [-10.26, 1.41, 17.38], [-7.45, 4.22, 17.55], [-8.94, 8.45, 18.87], [-5.96, 11.27, 18.87], [-8.94, 2.82, 18.87], [-5.96, 5.63, 18.87], [-10.43, 4.22, 20.18], [-7.62, 1.41, 20.36], [-7.28, 7.04, 20.36], [-10.43, 9.86, 20.53], [-5.96, 2.82, 21.85], [-8.94, 5.63, 21.85], [-5.96, 8.45, 21.85], [-8.94, 11.27, 21.85], [-7.45, 9.86, 23.17], [-10.6, 7.04, 23.34], [-10.26, 1.41, 23.34], [-7.45, 4.22, 23.51], [-8.94, 8.45, 24.83], [-5.96, 11.27, 24.83], [-8.94, 2.82, 24.83], [-5.96, 5.63, 24.83], [-10.4, 4.24, 26.18], [-7.58, 1.45, 26.35], [-7.31, 7.02, 26.28], [-10.32, 10.01, 26.38], [-5.91, 2.66, 28.02], [-8.81, 5.6, 27.93], [-6.03, 8.51, 27.71], [-9.0, 0.14, 27.87], [-7.69, 9.68, 29.08], [-10.59, 7.23, 29.33], [-10.16, 1.62, 29.39], [-7.44, 4.17, 29.67], [-0.41, 0.46, 30.49], [-0.43, 5.81, 28.59], [-2.66, 9.89, 53.81], [-5.93, 10.47, 52.36], [-4.44, 7.66, 52.33], [-5.03, 8.77, 52.31], [-1.72, 8.18, 50.73], [-0.36, 0.04, 49.26], [-3.47, 0.24, 47.68], [-2.06, 8.66, 47.69], [-2.5, 9.83, 47.67], [-4.16, 7.13, 46.09], [-2.79, 10.22, 44.55], [-5.86, 10.38, 42.96], [-4.44, 7.54, 42.97], [-4.88, 8.71, 42.95], [-1.77, 8.25, 41.37], [-0.4, 0.08, 39.83], [-3.47, 0.24, 38.24], [-2.06, 8.66, 38.25], [-2.5, 9.83, 38.24], [-4.2, 7.31, 36.7], [-2.79, 10.27, 34.52], [-5.9, 10.39, 33.13], [-4.49, 7.55, 33.59], [-5.06, 8.63, 33.29], [-1.72, 7.55, 31.62], [-9.82, 0.88, 53.81], [-1.17, 1.45, 52.36], [-11.59, 9.91, 52.33], [-0.27, 11.02, 52.31], [-8.87, 10.43, 50.73], [-7.51, 2.29, 49.26], [-10.62, 2.49, 47.68], [-9.21, 10.92, 47.69], [-9.65, 0.82, 47.67], [-11.31, 9.38, 46.09], [-9.94, 1.21, 44.55], [-1.09, 1.36, 42.96], [-11.59, 9.79, 42.97], [-0.12, 10.96, 42.95], [-8.93, 10.51, 41.37], [-7.55, 2.34, 39.83], [-10.62, 2.49, 38.24], [-9.21, 10.92, 38.25], [-9.65, 0.82, 38.24], [-11.38, 9.43, 36.62], [-10.13, 1.26, 35.02], [-0.96, 1.51, 33.0], [-11.6, 9.87, 33.33], [-0.19, 10.99, 33.06], [-9.1, 10.92, 31.88], [-5.05, 3.13, 53.81], [-8.32, 3.71, 52.36], [-6.83, 0.9, 52.33], [-7.42, 2.01, 52.31], [-4.1, 1.42, 50.73], [-2.74, 4.54, 49.26], [-5.86, 4.74, 47.68], [-4.44, 1.9, 47.69], [-4.88, 3.07, 47.67], [-6.54, 0.37, 46.09], [-5.17, 3.46, 44.55], [-8.24, 3.62, 42.96], [-6.82, 0.78, 42.97], [-7.27, 1.95, 42.95], [-4.16, 1.5, 41.37], [-2.79, 4.59, 39.83], [-5.86, 4.74, 38.24], [-4.44, 1.9, 38.25], [-4.88, 3.07, 38.24], [-6.62, 0.47, 36.55], [-5.31, 3.68, 35.25], [-8.23, 3.66, 33.85], [-6.76, 0.83, 33.44], [-7.35, 1.92, 33.7], [-4.63, 2.75, 32.1], [-0.28, 5.38, 53.81], [-3.55, 5.96, 52.36], [-2.06, 3.15, 52.33], [-2.65, 4.26, 52.31], [-11.26, 3.68, 50.73], [-9.89, 6.8, 49.26], [-1.09, 7.0, 47.68], [-11.59, 4.16, 47.69], [-0.12, 5.33, 47.67], [-1.77, 2.62, 46.09], [-0.4, 5.72, 44.55], [-3.47, 5.87, 42.96], [-2.06, 3.03, 42.97], [-2.5, 4.2, 42.95], [-11.31, 3.75, 41.37], [-9.94, 6.84, 39.83], [-1.09, 7.0, 38.24], [-11.59, 4.16, 38.25], [-0.12, 5.33, 38.24], [-1.83, 2.67, 36.53], [-0.35, 5.77, 35.14], [-3.5, 5.89, 33.83], [-1.8, 3.21, 33.4], [-2.46, 4.25, 33.71], [-10.78, 4.08, 31.58], [-7.43, 7.64, 53.81], [-10.7, 8.21, 52.36], [-9.21, 5.4, 52.33], [-9.8, 6.51, 52.31], [-6.49, 5.93, 50.73], [-5.13, 9.05, 49.26], [-8.24, 9.25, 47.68], [-6.82, 6.41, 47.69], [-7.27, 7.58, 47.67], [-8.93, 4.87, 46.09], [-7.55, 7.97, 44.55], [-10.62, 8.12, 42.96], [-9.21, 5.28, 42.97], [-9.65, 6.45, 42.95], [-6.54, 6.0, 41.37], [-5.17, 9.1, 39.83], [-8.24, 9.25, 38.24], [-6.82, 6.41, 38.25], [-7.27, 7.58, 38.24], [-8.99, 4.95, 36.79], [-7.49, 8.0, 35.14], [-10.65, 8.2, 33.62], [-9.1, 5.4, 33.85], [-9.7, 6.51, 33.79], [-7.55, 7.2, 31.62]], "relaxed_positions_A": [[-2.93, 8.52, 8.02], [-3.58, 1.93, 6.67], [-3.74, 3.55, 8.4], [-2.01, 1.73, 8.56], [-1.0, 6.93, 8.24], [-4.76, 10.2, 8.56], [-11.82, 2.87, 9.9], [-2.79, 5.8, 9.86], [-0.07, 8.48, 9.88], [-3.06, 0.02, 10.01], [-1.52, 9.88, 11.28], [-4.64, 7.05, 11.36], [-4.35, 1.42, 11.5], [-1.48, 4.24, 11.56], [-2.98, 8.45, 12.91], [0.0, 11.27, 12.91], [-2.98, 2.82, 12.91], [0.0, 5.63, 12.91], [-4.47, 4.22, 14.22], [-1.66, 1.41, 14.4], [-1.32, 7.04, 14.4], [-4.47, 9.86, 14.57], [0.0, 2.82, 15.89], [-2.98, 5.63, 15.89], [0.0, 8.45, 15.89], [-2.98, 11.27, 15.89], [-1.49, 9.86, 17.2], [-4.64, 7.04, 17.38], [-4.3, 1.41, 17.38], [-1.49, 4.22, 17.55], [-2.98, 8.45, 18.87], [0.0, 11.27, 18.87], [-2.98, 2.82, 18.87], [0.0, 5.63, 18.87], [-4.47, 4.22, 20.18], [-1.66, 1.41, 20.36], [-1.32, 7.04, 20.36], [-4.47, 9.86, 20.53], [0.0, 2.82, 21.85], [-2.98, 5.63, 21.85], [0.0, 8.45, 21.85], [-2.98, 11.27, 21.85], [-1.49, 9.86, 23.17], [-4.64, 7.04, 23.34], [-4.3, 1.41, 23.34], [-1.49, 4.22, 23.51], [-2.98, 8.45, 24.83], [0.0, 11.27, 24.83], [-2.98, 2.82, 24.83], [0.0, 5.63, 24.83], [-4.55, 4.14, 26.15], [-1.68, 1.39, 26.29], [-1.17, 7.08, 26.46], [-4.49, 9.83, 26.39], [-0.06, 2.81, 27.8], [-3.31, 5.76, 27.77], [-11.72, 8.71, 27.8], [-3.01, 11.2, 27.73], [-1.58, 9.76, 29.08], [-4.62, 7.48, 29.38], [-4.0, 1.25, 29.42], [-1.86, 4.18, 29.51], [-5.62, 10.73, 30.44], [-5.31, 5.25, 29.93], [-8.89, 8.52, 8.02], [-9.54, 1.93, 6.67], [-9.7, 3.55, 8.4], [-7.97, 1.73, 8.56], [-6.96, 6.93, 8.24], [-10.72, 10.2, 8.56], [-5.86, 2.87, 9.9], [-8.75, 5.8, 9.86], [-6.03, 8.48, 9.88], [-9.02, 0.02, 10.01], [-7.48, 9.88, 11.28], [-10.6, 7.05, 11.36], [-10.31, 1.42, 11.5], [-7.44, 4.24, 11.56], [-8.94, 8.45, 12.91], [-5.96, 11.27, 12.91], [-8.94, 2.82, 12.91], [-5.96, 5.63, 12.91], [-10.43, 4.22, 14.22], [-7.62, 1.41, 14.4], [-7.28, 7.04, 14.4], [-10.43, 9.86, 14.57], [-5.96, 2.82, 15.89], [-8.94, 5.63, 15.89], [-5.96, 8.45, 15.89], [-8.94, 11.27, 15.89], [-7.45, 9.86, 17.2], [-10.6, 7.04, 17.38], [-10.26, 1.41, 17.38], [-7.45, 4.22, 17.55], [-8.94, 8.45, 18.87], [-5.96, 11.27, 18.87], [-8.94, 2.82, 18.87], [-5.96, 5.63, 18.87], [-10.43, 4.22, 20.18], [-7.62, 1.41, 20.36], [-7.28, 7.04, 20.36], [-10.43, 9.86, 20.53], [-5.96, 2.82, 21.85], [-8.94, 5.63, 21.85], [-5.96, 8.45, 21.85], [-8.94, 11.27, 21.85], [-7.45, 9.86, 23.17], [-10.6, 7.04, 23.34], [-10.26, 1.41, 23.34], [-7.45, 4.22, 23.51], [-8.94, 8.45, 24.83], [-5.96, 11.27, 24.83], [-8.94, 2.82, 24.83], [-5.96, 5.63, 24.83], [-10.39, 4.26, 26.18], [-7.59, 1.46, 26.37], [-7.31, 7.02, 26.29], [-10.31, 10.0, 26.39], [-5.88, 2.63, 28.07], [-8.79, 5.58, 27.95], [-6.05, 8.53, 27.72], [-9.02, 0.16, 27.88], [-7.71, 9.69, 29.09], [-10.6, 7.17, 29.35], [-10.22, 1.64, 29.39], [-7.39, 4.15, 29.73], [-0.45, 0.44, 30.52], [-0.46, 5.74, 28.61], [-2.66, 9.9, 53.8], [-5.93, 10.48, 52.35], [-4.44, 7.67, 52.33], [-5.04, 8.78, 52.3], [-1.72, 8.19, 50.72], [-0.36, 0.05, 49.25], [-3.47, 0.25, 47.68], [-2.06, 8.67, 47.68], [-2.5, 9.85, 47.67], [-4.16, 7.14, 46.09], [-2.79, 10.24, 44.55], [-5.86, 10.39, 42.96], [-4.44, 7.55, 42.96], [-4.89, 8.72, 42.95], [-1.78, 8.27, 41.37], [-0.4, 0.1, 39.83], [-3.47, 0.25, 38.24], [-2.06, 8.67, 38.24], [-2.5, 9.85, 38.23], [-4.2, 7.29, 36.7], [-2.79, 10.27, 34.59], [-5.9, 10.41, 33.18], [-4.51, 7.55, 33.55], [-5.06, 8.66, 33.28], [-1.75, 7.57, 31.62], [-9.82, 0.89, 53.8], [-1.17, 1.46, 52.35], [-11.6, 9.92, 52.33], [-0.27, 11.03, 52.3], [-8.87, 10.45, 50.72], [-7.51, 2.3, 49.25], [-10.62, 2.5, 47.68], [-9.21, 10.93, 47.68], [-9.65, 0.83, 47.67], [-11.31, 9.39, 46.09], [-9.94, 1.22, 44.55], [-1.09, 1.37, 42.96], [-11.59, 9.8, 42.96], [-0.12, 10.97, 42.95], [-8.93, 10.52, 41.37], [-7.56, 2.35, 39.83], [-10.62, 2.5, 38.24], [-9.21, 10.93, 38.24], [-9.65, 0.83, 38.23], [-11.37, 9.43, 36.62], [-10.12, 1.29, 35.04], [-0.99, 1.51, 33.05], [-11.61, 9.87, 33.29], [-0.2, 11.0, 33.05], [-9.09, 10.94, 31.89], [-5.05, 3.14, 53.8], [-8.32, 3.72, 52.35], [-6.83, 0.91, 52.33], [-7.42, 2.02, 52.3], [-4.1, 1.43, 50.72], [-2.74, 4.56, 49.25], [-5.86, 4.75, 47.68], [-4.44, 1.91, 47.68], [-4.89, 3.09, 47.67], [-6.54, 0.38, 46.09], [-5.17, 3.48, 44.55], [-8.24, 3.63, 42.96], [-6.83, 0.79, 42.96], [-7.27, 1.96, 42.95], [-4.16, 1.51, 41.37], [-2.79, 4.6, 39.83], [-5.86, 4.75, 38.24], [-4.44, 1.91, 38.24], [-4.89, 3.09, 38.23], [-6.61, 0.45, 36.57], [-5.33, 3.66, 35.26], [-8.23, 3.68, 33.78], [-6.77, 0.86, 33.44], [-7.37, 1.95, 33.65], [-4.66, 2.75, 32.09], [-0.28, 5.39, 53.8], [-3.55, 5.97, 52.35], [-2.06, 3.16, 52.33], [-2.65, 4.27, 52.3], [-11.26, 3.69, 50.72], [-9.9, 6.81, 49.25], [-1.09, 7.01, 47.68], [-11.59, 4.17, 47.68], [-0.12, 5.34, 47.67], [-1.78, 2.63, 46.09], [-0.4, 5.73, 44.55], [-3.47, 5.88, 42.96], [-2.06, 3.04, 42.96], [-2.5, 4.21, 42.95], [-11.31, 3.76, 41.37], [-9.94, 6.86, 39.83], [-1.09, 7.01, 38.24], [-11.59, 4.17, 38.24], [-0.12, 5.34, 38.23], [-1.85, 2.69, 36.57], [-0.38, 5.74, 35.14], [-3.55, 5.89, 33.77], [-1.84, 3.21, 33.42], [-2.51, 4.25, 33.7], [-10.87, 4.11, 31.62], [-7.43, 7.65, 53.8], [-10.7, 8.22, 52.35], [-9.21, 5.42, 52.33], [-9.8, 6.52, 52.3], [-6.49, 5.94, 50.72], [-5.13, 9.06, 49.25], [-8.24, 9.26, 47.68], [-6.83, 6.42, 47.68], [-7.27, 7.59, 47.67], [-8.93, 4.89, 46.09], [-7.56, 7.98, 44.55], [-10.62, 8.13, 42.96], [-9.21, 5.29, 42.96], [-9.65, 6.47, 42.95], [-6.54, 6.01, 41.37], [-5.17, 9.11, 39.83], [-8.24, 9.26, 38.24], [-6.83, 6.42, 38.24], [-7.27, 7.59, 38.23], [-9.0, 4.97, 36.78], [-7.49, 7.98, 35.13], [-10.67, 8.2, 33.57], [-9.11, 5.41, 33.8], [-9.73, 6.51, 33.74], [-7.57, 7.22, 31.61]], "largest_force_eV_per_A": 0.033}, "notes_on_the_results": {"known_limit": "Our DFT code often warns that a k-mesh, which is shifted off Γ, lacks the crystal's symmetry. For 107 bulk crystals with that warning, the HSE06 gaps were within 0.1 eV of VASP's. Its effect on the slabs is untested. ", "warnings": ["CdGeAs₂'s bare levels, and so the dipole, are those of its partly filled plane, and may be far from a real surface's. So may the line-up, where the crystals hardly bond.", "The slab of Rb₂PtC₂ carries a field, by which its levels are put 0.16 eV higher at the interface than in its middle. The values are less sure for that.", "The joined cell has next to no gap in r²SCAN, so the offsets depend on how the states there are filled.", "The joined cell has rearranged, moving an atom of Ge in CdGeAs₂ by 2.2 Å and an atom of Rb in Rb₂PtC₂ by 1.6 Å, and another search could end elsewhere.", "Alone, the slab of CdGeAs₂ has rearranged, moving an atom of Ge by 1.3 Å. Its bare levels are that slab's, and the work is measured against it."]}, "run_times": ["structure search with the learned potential PET-MAD and D3 (253 atoms): 583 s on 16 vCPUs (Intel Xeon).", "r²SCAN+rVV10 potentials and edges of a bulk crystal in our DFT code, 2 runs (5 to 8 atoms): 4 to 8 s each on 16 vCPUs (AMD EPYC).", "HSE06 band edges of a bulk crystal in our DFT code, 2 runs (5 to 8 atoms): 6 to 21 s each on 16 vCPUs (AMD EPYC).", "r²SCAN+rVV10 relaxation of a slab in our DFT code (253 atoms): 1,314 s on 60 vCPUs (Intel Xeon).", "r²SCAN+rVV10 single point of a slab in our DFT code, 5 runs (125 to 253 atoms): 99 to 522 s each on 16 vCPUs (AMD EPYC, Intel Xeon).", "r²SCAN+rVV10 relaxation of a slab in our DFT code, 4 runs (125 to 253 atoms): 188 to 1,822 s each on 16 vCPUs (Intel Xeon).", "r²SCAN+rVV10 relaxation of a slab in our DFT code, with no result as it stopped with an error, 2 runs: 1,616 to 2,437 s each on 16 vCPUs (Intel Xeon)."]}